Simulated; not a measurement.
{"material": "Pm-3m MgPd(110) on R-3m Ba₂PCl(10-14)", "family": "metals on semiconductors and insulators", "design": {"substrate": "Ba2PCl", "film": "MgPd", "fit": 1}, "method": "One abrupt interface between two stoichiometric slabs in vacuum, at 0 K, with the film strained to the substrate. Indices are on the axes of each space group's standard setting. Each crystal was relaxed beforehand in r²SCAN+rVV10 in VASP. The learned potential PET-MAD ranked its faces and endings, and with D3 chose the arrangement, and but for magnetic metals and some other magnets set the film's thinning and inner displacements and each slab's far face, which DFT holds as they are. r²SCAN+rVV10 in our DFT code (PAW, 480 eV, dipole correction) relaxed up to 6 Å on each side of the interface, and the same atoms of each slab alone, for up to three pairs of endings. The values are those of the pair with the highest work of separation less the cost of its two cuts, which is the potential's less what the bare slabs gain in DFT. Band edges are those of the unstrained bulk crystals in HSE06, plus any spin–orbit shift from r²SCAN in VASP, lined up by the atoms' potentials in each slab's middle, and followed to the interface along any field there.", "check_against_measurements": {"summary": "The barriers were compared with published measurements on 249 pairs, whatever face was measured and with a pair's two barriers related by its measured gap, and were 0.45 eV off for electrons and 0.53 for holes (root mean square), with the largest misses on wide gaps. Their differences between two substrates under one metal beat predicting none, though for electrons only narrowly without the gaps of over 5 eV, but those between two metals on one substrate didn't: they were 0.44 eV off against 0.38, though 70% of those measured at 0.2 eV or more had the right sign. The works were compared with those of 62 pairs, mostly from liquid drops on ceramics or glass and then raised by 28% (the median by which the solid metals' calculated surface energies exceed their liquids' measured surface tensions), and were 0.76 J/m² too high on average, most of all on nitrides, SiC and diamond, and their differences were worse than predicting none (1.04 against 0.54 J/m²). The dipole is unchecked. Where two metals' barriers were calculated to differ by 0.65 eV or more, the measured difference was typically a third of that, so a ranking of metals is the calculation's, and may not hold in real contacts. The 25 electron barriers that were calculated at 0.6 eV or less, with 1.5 eV or more for holes, were 0.5 eV too low on average. About a fifth of the library was added after this comparison: most of its magnets, ordered alloys and semimetals, every crystal of over 24 atoms, and those with Pr, Nd or a noble gas. Eleven electron barriers with those metals, seven of them Cr's, were then 0.77 eV off, or 0.43 without Cr on BN, which was 2.2 eV too low. Three more were stopped unfinished.", "properties": {"electron barrier": {"bar": "missed, with an error in a change of substrate of 0.63 eV, against a bar of 0.40 and 1.31 for predicting no change", "least_change_taken_as_resolved": "0.65 eV"}, "hole barrier": {"bar": "missed, with an error in a change of substrate of 0.80 eV, against a bar of 0.40 and 1.71 for predicting no change", "least_change_taken_as_resolved": "0.8 eV"}}, "failed": {"a barrier's change between two metals on one substrate": "an error of 0.44 eV, against a bar of 0.40 and 0.38 for predicting no change", "work of separation": "an error in a change of 1.04 J/m², against a bar of 0.45 and 0.54 for predicting no change"}}, "known_limit": "Against measurements of liquid metals on crystals with a gap, this method's works of separation did worse than predicting no change. They are those of ideal, clean faces, and can be many times the measured ones, above all on diamond, SiC and nitrides. Our DFT code often warns that a k-mesh, which is shifted off Γ, lacks the crystal's symmetry. For 107 bulk crystals with that warning, the HSE06 gaps were within 0.1 eV of VASP's. Its effect on the slabs is untested.", "warnings": ["Nothing tests how far the two crystals would react in time, or whether this interface could be grown. Other faces, endings or oxygen contents can give very different values."], "substrate": {"formula": "Ba2PCl", "space_group": "R-3m", "lattice_lengths_A": [4.645, 4.645, 22.327], "face": "(10-14)", "cells_in_the_ending": 1, "outer_planes_before_relaxing": "Ba₂PCl, Ba₂PCl at 3.4 Å", "on_the_relaxed_bare_face": "each element's outermost atom lies at a depth of 0.0 Å for Ba, 0.1 Å for Cl and 0.1 Å for P", "hse06_gap_eV": 1.82, "r2scan_rvv10_gap_without_spin_orbit_coupling_eV": 1.33, "spin_orbit_coupling_included": true, "bare_ionisation_energy_eV": 3.66, "bare_electron_affinity_eV": 1.84}, "film": {"formula": "MgPd", "space_group": "Pm-3m", "lattice_lengths_A": [3.142, 3.142, 3.142], "face": "(110)", "cells_in_the_ending": 1, "outer_planes_before_relaxing": "MgPd, MgPd at 2.2 Å", "on_the_relaxed_bare_face": "each element's outermost atom lies at a depth of 0.0 Å for Mg and 0.3 Å for Pd", "note": "The lattice lengths are the unstrained crystal's, and the bare levels the strained film's.", "bare_work_function_eV": 4.15}, "fit": "6 cells of MgPd(110) on 2 of Ba₂PCl(10-14), with [1-10] along [20-2-1], in 85.2 Å² and 128 atoms; the film is strained by +3.2% and −1.5% in the plane and +0.2% along its normal", "values": {"electron_barrier_eV": 0.56, "hole_barrier_eV": 1.25, "work_of_separation_J_per_m2": 1.09, "shortest_distance_across_A": 2.6, "interface_dipole_eV": 1.75}, "standard_errors": {}, "definitions": {"electron_barrier_eV": "The substrate's conduction edge less the Fermi level.", "hole_barrier_eV": "The Fermi level less the substrate's valence edge.", "work_of_separation_J_per_m2": "The energy to part the interface into two relaxed slabs, with the film still strained.", "shortest_distance_across_A": "The shortest distance between an atom of the substrate and one of the film.", "interface_dipole_eV": "How far joining raises the film's levels against the substrate's, from where a common vacuum level puts them."}, "search": ["the learned potential PET-MAD, with D3's dispersion, relaxed 32 placings, and has a work of separation of 1.21 J/m² for this one", "Ba₂PCl ends, before relaxing and in one cell of its face, in Ba₂PCl, Ba₂PCl at 3.4 Å", "MgPd ends, before relaxing and in one cell of its face, in MgPd, MgPd at 2.2 Å"], "other_endings": [], "bonding": "shortest distance across 2.60 Å (Mg–P, the film's atom first); contacts within 1.17 times their covalent radii and 0.7 Å of both atoms' shortest: Mg–P 3.5 per nm² at 2.60–2.71 Å, Pd–Ba 9.4 per nm² at 3.06–3.85 Å", "structure": {"cell_A": [[0.0, 9.173, 0.0], [-9.289, 0.0, 0.0], [0.0, 0.0, 48.0]], "symbols": "Ba P Cl Ba Ba P Cl Ba Ba P Cl Ba Ba P Cl Ba Ba P Cl Ba Ba P Cl Ba Ba P Cl Ba Ba P Cl Ba Ba P Cl Ba Ba P Cl Ba Ba P Cl Ba Ba P Cl Ba Ba P Cl Ba Ba P Cl Ba Mg Pd Mg Pd Mg Pd Mg Pd Mg Pd Mg Pd Mg Pd Mg Pd Mg Pd Mg Pd Mg Pd Mg Pd Mg Pd Mg Pd Mg Pd Mg Pd Mg Pd Mg Pd Mg Pd Mg Pd Mg Pd Mg Pd Mg Pd Mg Pd Mg Pd Mg Pd Mg Pd Mg Pd Mg Pd Mg Pd Mg Pd Mg Pd Mg Pd Mg Pd Mg Pd Mg Pd", "substrate_atoms": 56, "positions_from_the_learned_potential_A": [[-2.32, 2.25, 7.18], [-4.65, 4.26, 7.3], [-4.64, 8.94, 7.28], [-2.33, 6.43, 7.35], [-4.65, 4.47, 10.39], [-2.32, 6.61, 10.48], [-2.32, 2.02, 10.44], [-9.29, 8.75, 10.59], [-2.32, 6.79, 13.66], [-4.64, 8.94, 13.76], [-4.64, 4.35, 13.76], [-2.32, 1.92, 13.86], [-4.64, 9.14, 16.92], [-2.32, 2.12, 17.02], [-2.32, 6.71, 17.02], [-0.0, 4.27, 17.12], [-2.32, 2.32, 20.18], [-4.64, 4.47, 20.28], [-4.64, 9.06, 20.28], [-2.32, 6.62, 20.39], [-4.64, 4.65, 23.4], [-2.33, 6.82, 23.57], [-2.33, 2.16, 23.59], [-9.28, 8.91, 23.69], [-2.26, 6.76, 26.81], [-4.61, 9.06, 27.41], [-4.65, 4.34, 26.49], [-2.26, 2.08, 26.92], [-6.97, 2.25, 7.18], [-0.0, 4.26, 7.3], [-9.28, 8.94, 7.28], [-6.97, 6.43, 7.35], [-0.0, 4.47, 10.39], [-6.97, 6.61, 10.48], [-6.97, 2.02, 10.44], [-4.64, 8.75, 10.59], [-6.97, 6.79, 13.66], [-9.29, 8.94, 13.76], [-9.29, 4.35, 13.76], [-6.97, 1.92, 13.86], [-9.29, 9.14, 16.92], [-6.97, 2.12, 17.02], [-6.97, 6.71, 17.02], [-4.64, 4.27, 17.12], [-6.97, 2.32, 20.18], [-9.29, 4.47, 20.28], [-9.29, 9.06, 20.28], [-6.97, 6.62, 20.39], [-9.28, 4.67, 23.4], [-6.94, 6.82, 23.58], [-6.93, 2.16, 23.59], [-4.63, 8.89, 23.82], [-6.99, 6.76, 26.81], [-9.27, 9.06, 26.8], [-9.26, 4.37, 26.54], [-6.98, 2.07, 26.93], [-9.23, 2.11, 40.82], [-1.48, 8.99, 40.64], [-9.23, 8.99, 38.54], [-1.49, 2.11, 38.56], [-9.23, 2.11, 36.34], [-1.49, 8.99, 36.34], [-9.23, 8.98, 34.09], [-1.49, 2.1, 34.15], [-9.23, 2.07, 31.98], [-1.47, 8.98, 31.81], [-9.24, 8.98, 29.37], [-1.48, 2.14, 29.87], [-9.23, 6.7, 40.82], [-1.48, 4.4, 40.64], [-9.23, 4.4, 38.54], [-1.49, 6.69, 38.56], [-9.23, 6.7, 36.34], [-1.49, 4.4, 36.34], [-9.23, 4.4, 34.16], [-1.49, 6.7, 34.15], [-9.23, 6.7, 31.96], [-1.45, 4.39, 31.95], [-9.23, 4.41, 29.59], [-1.49, 6.66, 29.86], [-3.03, 2.11, 40.82], [-4.58, 8.99, 40.64], [-3.03, 8.99, 38.54], [-4.58, 2.11, 38.56], [-3.03, 2.11, 36.34], [-4.58, 8.99, 36.34], [-3.02, 8.99, 34.11], [-4.58, 2.1, 34.16], [-3.06, 2.08, 31.95], [-4.59, 8.97, 31.93], [-3.08, 8.98, 29.62], [-4.59, 2.1, 29.73], [-3.03, 6.7, 40.82], [-4.58, 4.4, 40.64], [-3.03, 4.4, 38.54], [-4.58, 6.69, 38.56], [-3.03, 6.7, 36.34], [-4.58, 4.4, 36.34], [-3.03, 4.4, 34.14], [-4.58, 6.7, 34.15], [-3.05, 6.69, 31.95], [-4.58, 4.38, 31.98], [-3.05, 4.4, 29.8], [-4.59, 6.69, 29.75], [-6.13, 2.11, 40.82], [-7.68, 8.99, 40.64], [-6.13, 8.99, 38.54], [-7.68, 2.11, 38.56], [-6.13, 2.11, 36.34], [-7.68, 8.99, 36.34], [-6.15, 8.99, 34.11], [-7.67, 2.1, 34.15], [-6.11, 2.08, 31.95], [-7.7, 8.98, 31.82], [-6.1, 8.98, 29.62], [-7.69, 2.14, 29.88], [-6.13, 6.7, 40.82], [-7.68, 4.4, 40.64], [-6.13, 4.4, 38.54], [-7.68, 6.69, 38.56], [-6.13, 6.7, 36.34], [-7.68, 4.4, 36.34], [-6.14, 4.4, 34.14], [-7.68, 6.7, 34.14], [-6.11, 6.69, 31.95], [-7.72, 4.39, 31.95], [-6.12, 4.4, 29.79], [-7.68, 6.66, 29.86]], "relaxed_positions_A": [[-2.32, 2.25, 7.18], [-4.65, 4.26, 7.3], [-4.64, 8.94, 7.28], [-2.33, 6.43, 7.35], [-4.65, 4.47, 10.39], [-2.32, 6.61, 10.48], [-2.32, 2.02, 10.44], [-9.29, 8.75, 10.59], [-2.32, 6.79, 13.66], [-4.64, 8.94, 13.76], [-4.64, 4.35, 13.76], [-2.32, 1.92, 13.86], [-4.64, 9.14, 16.92], [-2.32, 2.12, 17.02], [-2.32, 6.71, 17.02], [0.0, 4.27, 17.12], [-2.32, 2.32, 20.18], [-4.64, 4.47, 20.28], [-4.64, 9.06, 20.28], [-2.32, 6.62, 20.39], [-4.63, 4.64, 23.4], [-2.33, 6.82, 23.56], [-2.34, 2.17, 23.56], [-9.28, 8.93, 23.65], [-2.24, 6.78, 26.8], [-4.61, 9.07, 27.39], [-4.62, 4.32, 26.48], [-2.25, 2.08, 26.91], [-6.97, 2.25, 7.18], [-0.0, 4.26, 7.3], [-9.28, 8.94, 7.28], [-6.97, 6.43, 7.35], [-0.0, 4.47, 10.39], [-6.97, 6.61, 10.48], [-6.97, 2.02, 10.44], [-4.64, 8.75, 10.59], [-6.97, 6.79, 13.66], [-9.29, 8.94, 13.76], [-9.29, 4.35, 13.76], [-6.97, 1.92, 13.86], [-9.29, 9.14, 16.92], [-6.97, 2.12, 17.02], [-6.97, 6.71, 17.02], [-4.64, 4.27, 17.12], [-6.97, 2.32, 20.18], [-9.29, 4.47, 20.28], [-9.29, 9.06, 20.28], [-6.97, 6.62, 20.39], [-9.28, 4.66, 23.41], [-6.93, 6.82, 23.56], [-6.93, 2.17, 23.56], [-4.63, 8.9, 23.81], [-6.99, 6.78, 26.8], [-9.27, 9.06, 26.73], [-9.26, 4.37, 26.52], [-6.99, 2.07, 26.91], [-9.23, 2.1, 40.87], [-1.49, 8.98, 40.68], [-9.23, 8.98, 38.58], [-1.49, 2.1, 38.61], [-9.23, 2.1, 36.39], [-1.49, 8.98, 36.39], [-9.23, 8.98, 34.13], [-1.5, 2.1, 34.18], [-9.23, 2.08, 32.0], [-1.48, 8.98, 31.84], [-9.24, 8.99, 29.33], [-1.49, 2.14, 29.89], [-9.23, 6.69, 40.87], [-1.49, 4.39, 40.68], [-9.23, 4.39, 38.58], [-1.49, 6.69, 38.61], [-9.23, 6.69, 36.39], [-1.49, 4.4, 36.39], [-9.23, 4.4, 34.18], [-1.49, 6.69, 34.18], [-9.23, 6.7, 31.98], [-1.46, 4.39, 31.99], [-9.23, 4.41, 29.63], [-1.49, 6.67, 29.87], [-3.04, 2.1, 40.87], [-4.59, 8.98, 40.68], [-3.04, 8.98, 38.58], [-4.59, 2.1, 38.61], [-3.04, 2.1, 36.39], [-4.59, 8.98, 36.39], [-3.02, 8.98, 34.14], [-4.59, 2.1, 34.19], [-3.07, 2.08, 31.97], [-4.59, 8.97, 31.93], [-3.09, 8.98, 29.63], [-4.59, 2.11, 29.76], [-3.04, 6.69, 40.87], [-4.59, 4.39, 40.68], [-3.04, 4.39, 38.58], [-4.59, 6.69, 38.61], [-3.04, 6.69, 36.39], [-4.59, 4.4, 36.39], [-3.04, 4.39, 34.17], [-4.59, 6.69, 34.19], [-3.06, 6.69, 31.97], [-4.59, 4.38, 31.99], [-3.05, 4.4, 29.82], [-4.59, 6.68, 29.8], [-6.14, 2.1, 40.87], [-7.68, 8.98, 40.68], [-6.13, 8.98, 38.58], [-7.68, 2.1, 38.61], [-6.14, 2.1, 36.39], [-7.68, 8.98, 36.39], [-6.15, 8.98, 34.14], [-7.68, 2.1, 34.18], [-6.11, 2.08, 31.97], [-7.7, 8.98, 31.84], [-6.1, 8.98, 29.63], [-7.69, 2.14, 29.89], [-6.14, 6.69, 40.87], [-7.68, 4.39, 40.68], [-6.13, 4.39, 38.58], [-7.68, 6.69, 38.61], [-6.14, 6.69, 36.39], [-7.68, 4.4, 36.39], [-6.14, 4.39, 34.17], [-7.68, 6.69, 34.18], [-6.12, 6.69, 31.97], [-7.71, 4.39, 31.98], [-6.13, 4.4, 29.81], [-7.69, 6.67, 29.88]], "largest_force_eV_per_A": 0.025}, "run_times": ["structure search with the learned potential PET-MAD and D3 (128 atoms): 135 s on 16 vCPUs (AMD EPYC).", "r²SCAN+rVV10 potentials and edges of a bulk crystal in our DFT code (4 atoms): 6 s on 16 vCPUs (AMD EPYC).", "HSE06 band edges of a bulk crystal in our DFT code (4 atoms): 13 s on 16 vCPUs (Intel Xeon).", "r²SCAN+rVV10 relaxation of a slab in our DFT code, 3 runs (56 to 128 atoms): 47 to 248 s each on 16 vCPUs (Intel Xeon).", "r²SCAN+rVV10 single point of a slab in our DFT code, 3 runs (56 to 128 atoms): 85 to 721 s each on 16 vCPUs (Intel Xeon)."]}